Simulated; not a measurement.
{"formula": "Cr3PdPt12", "space_group": "P4/mmm", "property": "Bader charges", "method": {"name": "r²SCAN, with Bader's analysis of the density", "program": "our DFT code", "known_error": "In our tests on over 100 crystals, our DFT code's and VASP's mean charges of an element differed by 0.01 e in the median, and by about 0.3 e at most, in perchlorates, where our DFT code's match a calculation with all the electrons."}, "notes": ["Sites are numbered by element in the order of the structure's list, and are given only where an element's atoms differ by 0.05 e or more.", "A Bader charge is not an oxidation state: in a salt it's usually smaller, and in an alloy it also counts how the atoms share the space.", "Our own script averages the atoms' charges, and gives any maximum of the density on a bond between two like atoms of a non-metal or metalloid to those atoms.", "Electrons between the atoms, as in an electride, count as an atom's unless the density has a maximum there.", "The values leave out spin–orbit coupling.", "The remaining notes are on the crystal's structure and ground state.", "r²SCAN can give a metal moments that are too large, or that the real one lacks, and can choose the wrong order."], "values": {"mean_charges_e": {"Cr": 1.2, "Pd": 0.16, "Pt": -0.31}, "charges_of_unlike_sites_e": {"Pt1": -0.4, "Pt2": -0.11, "Pt3": -0.35, "Pt4": -0.39, "Pt5": -0.24}, "mean_basin_volumes_Å3": {"Cr": 9.4, "Pd": 13.7, "Pt": 16.4}}, "structure": {"cell": {"a": 3.907, "c": 15.654}, "sites": [["Cr", "1a", 0, 0, 0], ["Cr", "2g", 0, 0, 0.2503], ["Pd", "1b", 0, 0, 0.5], ["Pt", "1c", 0.5, 0.5, 0], ["Pt", "1d", 0.5, 0.5, 0.5], ["Pt", "2h", 0.5, 0.5, 0.2485], ["Pt", "4i", 0, 0.5, 0.1249], ["Pt", "4i", 0, 0.5, 0.3715]], "relaxed_in": "r²SCAN", "starting_structure": "a guess, made by putting other elements into another crystal's structure, and relaxing or resizing it with learned potentials"}, "ground_state": {"method": "r²SCAN", "program": "our DFT code", "energy_above_hull_meV_per_atom": 0, "magnetic_order": "antiferromagnetic"}, "run_times": {"this_property": ["Our DFT code, r²SCAN single point with Bader charges (32 atoms, 432 k-points, spin-polarised): 3.2 min on 16 vCPUs (AMD EPYC)."]}}